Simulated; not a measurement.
{"material": "amorphous Si₅₇Y₃₃Ta₁₀ oxide", "family": "silicate, aluminate and oxynitride glasses", "design": {"Al": 0, "Mg": 0, "Sr": 0, "La": 0, "Y": 33, "Sc": 0, "Ta": 10, "Ti": 0, "nitrogen": 0}, "nominal_atomic_percent": {"Si": 19.76, "Y": 11.44, "Ta": 3.47, "O": 65.34}, "method": "One small cell of this glass, which a learned potential quenched from the melt. r²SCAN in the DFT code relaxed the atoms without spin, in a cell whose volume the potential had set, and HSE06 was run on the result. A gap lies between a cell's highest filled and lowest empty levels at Γ, so tail and defect states count. The formation energy is from the elements' crystals and O₂ and N₂ molecules, with no correction. The quench is many orders of magnitude faster than any real melt's, and the glass has no hydrogen or pores, so a deposited film may be denser or lighter. This composition may crystallise or unmix when it is really melted.", "check_against_measurements": "None of these values has been checked against measurements.", "atoms_in_the_cell": {"O": 53, "Si": 16, "Ta": 3, "Y": 9}, "shows_crystalline_order": false, "formation_energy_ev_per_atom": -3.199, "r2scan_gap_ev": 4.47, "hse06_gap_ev": 5.672, "relaxation": {"converged": true, "steps": 7, "energy_change_ev": -0.165, "largest_force_left_ev_per_angstrom": 0.032}, "structure_from_the_learned_potential": {"cubic_cell_side_angstrom": 10.461, "positions_angstrom": {"O": [[8.831, 2.077, 0.997], [0.186, 10.102, 2.513], [2.486, 2.666, 4.522], [4.97, 2.989, 3.052], [6.7, 4.889, 5.981], [1.682, 0.164, 5.14], [0.288, 9.478, 8.855], [5.945, 8.815, 2.973], [7.902, 2.811, 7.229], [2.188, 5.46, 3.459], [5.617, 3.553, 8.013], [8.17, 6.285, 0.624], [5.327, 6.294, 4.039], [7.801, 6.985, 3.338], [6.56, 8.175, 10.185], [6.569, 1.031, 3.293], [9.873, 1.408, 8.216], [0.186, 8.378, 4.7], [10.316, 2.389, 3.209], [7.769, 4.347, 2.574], [10.014, 5.757, 4.157], [3.456, 1.52, 9.061], [5.722, 0.987, 0.588], [3.081, 9.753, 7.69], [10.089, 4.06, 7.73], [8.26, 10.162, 9.197], [2.44, 7.232, 7.838], [10.268, 4.36, 1.509], [1.081, 5.436, 9.284], [5.733, 0.212, 8.276], [10.056, 2.336, 5.777], [0.837, 1.913, 0.745], [1.71, 5.093, 6.624], [5.26, 3.729, 0.326], [1.853, 9.937, 0.607], [6.095, 5.733, 9.443], [6.632, 7.475, 5.991], [5.751, 6.516, 1.582], [2.947, 6.482, 0.469], [4.354, 5.895, 6.431], [7.762, 9.992, 1.417], [0.035, 7.085, 2.04], [3.599, 4.799, 8.995], [4.315, 0.794, 4.64], [2.586, 3.971, 0.787], [2.651, 0.662, 2.737], [2.406, 7.328, 5.327], [8.186, 9.667, 4.129], [10.141, 6.724, 7.17], [2.323, 8.44, 2.777], [9.451, 9.734, 6.603], [4.343, 9.556, 9.898], [6.022, 2.479, 5.52]], "Si": [[7.149, 9.954, 2.934], [1.751, 9.836, 2.213], [9.491, 2.66, 7.24], [2.457, 5.153, 10.121], [6.534, 3.435, 6.696], [10.204, 2.739, 1.619], [4.098, 0.146, 8.568], [5.761, 6.187, 5.677], [5.42, 1.872, 4.172], [6.238, 7.218, 3.017], [6.675, 6.651, 0.168], [2.747, 1.105, 4.369], [2.822, 6.343, 6.546], [9.508, 10.261, 8.129], [0.47, 5.443, 7.752], [5.145, 4.397, 9.303]], "Ta": [[1.16, 7.101, 3.59], [9.049, 5.68, 2.257], [6.406, 10.058, 10.0]], "Y": [[9.972, 0.428, 4.494], [2.543, 8.317, 9.749], [0.775, 3.883, 4.615], [6.782, 2.664, 1.563], [9.888, 0.092, 0.475], [1.349, 8.928, 6.641], [3.976, 4.963, 2.277], [8.726, 7.633, 5.481], [3.061, 1.803, 0.624]]}}, "structure_relaxed_by_dft": {"cubic_cell_side_angstrom": 10.461, "positions_angstrom": {"O": [[8.838, 2.079, 1.024], [0.205, 10.137, 2.524], [2.517, 2.707, 4.386], [5.022, 2.995, 3.074], [6.679, 4.861, 5.987], [1.683, 0.212, 5.087], [0.28, 9.48, 8.889], [5.953, 8.794, 2.973], [7.916, 2.802, 7.245], [2.157, 5.475, 3.446], [5.615, 3.524, 8.033], [8.144, 6.253, 0.633], [5.309, 6.277, 4.053], [7.796, 6.971, 3.339], [6.529, 8.148, 10.188], [6.567, 1.005, 3.285], [9.885, 1.413, 8.241], [0.182, 8.399, 4.663], [10.31, 2.384, 3.226], [7.799, 4.322, 2.595], [9.997, 5.797, 4.14], [3.493, 1.542, 9.06], [5.749, 0.954, 0.541], [3.07, 9.808, 7.658], [10.062, 4.09, 7.785], [8.252, 10.172, 9.178], [2.472, 7.252, 7.837], [10.278, 4.367, 1.568], [1.074, 5.483, 9.308], [5.743, 0.227, 8.248], [10.096, 2.37, 5.806], [0.833, 1.926, 0.752], [1.705, 5.082, 6.655], [5.201, 3.666, 0.331], [1.837, 9.939, 0.603], [6.043, 5.698, 9.484], [6.634, 7.444, 5.991], [5.738, 6.482, 1.615], [2.967, 6.504, 0.443], [4.339, 5.874, 6.43], [7.782, 9.968, 1.42], [0.057, 7.09, 1.995], [3.568, 4.75, 9.009], [4.304, 0.807, 4.654], [2.561, 4.015, 0.823], [2.693, 0.677, 2.689], [2.351, 7.29, 5.332], [8.198, 9.648, 4.123], [10.153, 6.732, 7.167], [2.318, 8.464, 2.79], [9.506, 9.76, 6.601], [4.354, 9.565, 9.863], [6.038, 2.424, 5.546]], "Si": [[7.165, 9.922, 2.93], [1.766, 9.86, 2.212], [9.515, 2.671, 7.271], [2.451, 5.172, 10.13], [6.538, 3.413, 6.714], [10.206, 2.742, 1.637], [4.115, 0.163, 8.539], [5.751, 6.171, 5.693], [5.436, 1.853, 4.18], [6.23, 7.199, 3.041], [6.643, 6.629, 0.191], [2.754, 1.137, 4.313], [2.804, 6.336, 6.553], [9.533, 10.265, 8.132], [0.468, 5.457, 7.771], [5.109, 4.357, 9.318]], "Ta": [[1.121, 7.127, 3.541], [9.032, 5.666, 2.272], [6.4, 10.037, 9.964]], "Y": [[9.961, 0.457, 4.5], [2.538, 8.345, 9.724], [0.786, 3.898, 4.596], [6.781, 2.657, 1.551], [9.9, 0.09, 0.491], [1.388, 8.926, 6.579], [3.938, 4.958, 2.327], [8.746, 7.614, 5.467], [3.058, 1.84, 0.592]]}}, "run_times": ["a learned potential's quench at 7 K/ps in LAMMPS, 4 melts to a run, 4 runs (401 atoms): 2,753 to 4,536 s each on 4 vCPUs (AMD EPYC).", "a learned potential's quench of 6 small cells in LAMMPS (81 atoms): 257 s on 4 vCPUs (AMD EPYC).", "r²SCAN relaxation, 6 runs (80 to 81 atoms): 31 to 97 s each on 16 vCPUs (Intel Xeon).", "r²SCAN single point, 6 runs (80 to 81 atoms): 8 to 16 s each on 16 vCPUs (Intel Xeon).", "HSE06 single point, 6 runs (80 to 81 atoms): 18 to 38 s each on 16 vCPUs (Intel Xeon)."]}